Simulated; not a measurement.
{"reaction": "RuO4 + C6H5OH → RuO3(OC6H5)(OH)", "site": "C6H5OH stands for a phenolic hydroxyl. The surface is an oxidised carbon mask, or a resist.", "what": "Addition across Ru=O.", "about": "In area-selective deposition, unwanted growth often starts at a few sites or flaws of the surface that should stay bare. This is one first reaction at such a site, of a precursor, a fragment of one, an inhibitor, a co-reactant or a by-product. The second reactant is a small molecule that stands for one site of a surface, and its other groups only cap the bonds that would go on into the solid. It's free in the gas, so it lacks the solid's stiffness, crowding and neighbouring sites, and a cap that bends round and binds can set a value or a trend. Each molecule is taken as a monomer, though some dimerise, as many of Al's do. The entropies and rates are those of two free molecules, so they don't give a chance of sticking to a surface. The reaction was listed by rule, so the same pair may react faster in another way, and its molecules may never have been made. A complex may be held by a cap, and needn't be the lowest. Formulas show which atoms were joined at the start, and no multiple bonds.", "method": {"program": "PySCF 2.15.1, in Gaussian basis sets with density fitting. Elements beyond Kr have scalar-relativistic core potentials, and lighter ones no relativity.", "search": "The learned potential OrbMol-v2 searched each molecule's shapes, conformers and spins. It sought the path from random guesses with the bonds half made, and by drawing the free molecules together, and followed each saddle down on both sides. Isomers of one complex are taken to interconvert freely.", "structures": "The lowest few forms of each molecule and the lowest path's saddles were relaxed in ωB97X-D3(BJ), in def2-TZVP with def2-SVP on C and H. So were that path's intermediates, and the reactants' complex and the deepest one where the potential binds them by over 34 kJ/mol, in one whole spin. That functional also gave the harmonic vibrations (by finite differences), the dipoles, the Mayer bond orders and the Hirshfeld charges, whose free atoms are spherical, spin-restricted Hartree–Fock ones."}, "no_result": "No minimum was found in which RuO3(OC6H5)(OH) stays as it's written. In ωB97X-D3(BJ) its one start relaxed to a form in which a new O–C bond has formed. So no path was sought.", "run_times": ["search over shapes, conformers and spins, with the learned potential OrbMol-v2, 3 runs (5 to 18 atoms): 20 to 64 s each on 4 vCPUs (AMD EPYC, Intel Xeon).", "ωB97X-D3(BJ) relaxations and vibrations, and single points in four functionals, in PySCF, 2 runs (5 atoms): 175 to 1,691 s each on 8 vCPUs (AMD EPYC).", "ωB97X-D3(BJ) relaxations and vibrations, and single points in four functionals, in PySCF (13 atoms): 454 s on 4 vCPUs (Intel Xeon).", "ωB97X-D3(BJ) relaxations and vibrations, and single points in four functionals, in PySCF (18 atoms): 1,048 s on 16 vCPUs (AMD EPYC)."]}